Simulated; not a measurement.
{"material": "C2/m TaSb₂(10-1) on I4/mcm SrS₂(100)", "family": "metals on semiconductors and insulators", "design": {"substrate": "SrS2", "film": "TaSb2", "fit": 1}, "method": "One abrupt interface between two stoichiometric slabs in vacuum, at 0 K, with the film strained to the substrate. Indices are on the axes of each space group's standard setting. Each crystal was relaxed beforehand in r²SCAN+rVV10 in VASP. The learned potential PET-MAD ranked its faces and endings, and with D3 chose the arrangement, and but for magnetic metals and some other magnets set the film's thinning and inner displacements and each slab's far face, which DFT holds as they are. r²SCAN+rVV10 in our DFT code (PAW, 480 eV, dipole correction) relaxed up to 6 Å on each side of the interface, and the same atoms of each slab alone, for up to three pairs of endings. The values are those of the pair with the highest work of separation less the cost of its two cuts, which is the potential's less what the bare slabs gain in DFT. Band edges are those of the unstrained bulk crystals in HSE06, plus any spin–orbit shift from r²SCAN in VASP, lined up by the atoms' potentials in each slab's middle, and followed to the interface along any field there.", "check_against_measurements": {"summary": "The barriers were compared with published measurements on 249 pairs, whatever face was measured and with a pair's two barriers related by its measured gap, and were 0.45 eV off for electrons and 0.53 for holes (root mean square), with the largest misses on wide gaps. Their differences between two substrates under one metal beat predicting none, though for electrons only narrowly without the gaps of over 5 eV, but those between two metals on one substrate didn't: they were 0.44 eV off against 0.38, though 70% of those measured at 0.2 eV or more had the right sign. The works were compared with those of 62 pairs, mostly from liquid drops on ceramics or glass and then raised by 28% (the median by which the solid metals' calculated surface energies exceed their liquids' measured surface tensions), and were 0.76 J/m² too high on average, most of all on nitrides, SiC and diamond, and their differences were worse than predicting none (1.04 against 0.54 J/m²). The dipole is unchecked. Where two metals' barriers were calculated to differ by 0.65 eV or more, the measured difference was typically a third of that, so a ranking of metals is the calculation's, and may not hold in real contacts. The 25 electron barriers that were calculated at 0.6 eV or less, with 1.5 eV or more for holes, were 0.5 eV too low on average. About a fifth of the library was added after this comparison: most of its magnets, ordered alloys and semimetals, every crystal of over 24 atoms, and those with Pr, Nd or a noble gas. Eleven electron barriers with those metals, seven of them Cr's, were then 0.77 eV off, or 0.43 without Cr on BN, which was 2.2 eV too low. Three more were stopped unfinished.", "properties": {"electron barrier": {"bar": "missed, with an error in a change of substrate of 0.63 eV, against a bar of 0.40 and 1.31 for predicting no change", "least_change_taken_as_resolved": "0.65 eV"}, "hole barrier": {"bar": "missed, with an error in a change of substrate of 0.80 eV, against a bar of 0.40 and 1.71 for predicting no change", "least_change_taken_as_resolved": "0.8 eV"}}, "failed": {"a barrier's change between two metals on one substrate": "an error of 0.44 eV, against a bar of 0.40 and 0.38 for predicting no change", "work of separation": "an error in a change of 1.04 J/m², against a bar of 0.45 and 0.54 for predicting no change"}}, "known_limit": "Against measurements of liquid metals on crystals with a gap, this method's works of separation did worse than predicting no change. They are those of ideal, clean faces, and can be many times the measured ones, above all on diamond, SiC and nitrides. Our DFT code often warns that a k-mesh, which is shifted off Γ, lacks the crystal's symmetry. For 107 bulk crystals with that warning, the HSE06 gaps were within 0.1 eV of VASP's. Its effect on the slabs is untested.", "warnings": ["Nothing tests how far the two crystals would react in time, or whether this interface could be grown. Other faces, endings or oxygen contents can give very different values."], "caution": "Some of these results are doubtful; see the notes after them.", "substrate": {"formula": "SrS2", "space_group": "I4/mcm", "lattice_lengths_A": [6.103, 6.103, 7.635], "face": "(100)", "cells_in_the_ending": 1, "outer_planes_before_relaxing": "S₂, Sr₂ at 0.7 Å, S₂ at 1.5 Å", "on_the_relaxed_bare_face": "each element's outermost atom lies at a depth of 0.0 Å for S and 0.9 Å for Sr", "hse06_gap_eV": 2.38, "r2scan_rvv10_gap_without_spin_orbit_coupling_eV": 1.68, "spin_orbit_coupling_included": true, "bare_ionisation_energy_eV": 4.91, "bare_electron_affinity_eV": 2.53}, "film": {"formula": "TaSb2", "space_group": "C2/m", "lattice_lengths_A": [10.245, 3.672, 8.328], "face": "(10-1)", "cells_in_the_ending": 1, "outer_planes_before_relaxing": "Sb, Sb at 0.7 Å, Ta at 1.3 Å, Ta at 1.9 Å", "on_the_relaxed_bare_face": "each element's outermost atom lies at a depth of 0.0 Å for Sb and 1.3 Å for Ta", "note": "The lattice lengths are the unstrained crystal's, and the bare levels the strained film's.", "bare_work_function_eV": 4.96}, "fit": "4 cells of TaSb₂(10-1) on 3 of SrS₂(100), with [010] along [001], in 139.8 Å² and 180 atoms; the film is strained by +4.0% and −2.3% in the plane and +0.0% along its normal", "values": {"electron_barrier_eV": 1.87, "hole_barrier_eV": 0.5, "work_of_separation_J_per_m2": 0.68, "shortest_distance_across_A": 2.54, "interface_dipole_eV": 0.56}, "standard_errors": {}, "definitions": {"electron_barrier_eV": "The substrate's conduction edge less the Fermi level.", "hole_barrier_eV": "The Fermi level less the substrate's valence edge.", "work_of_separation_J_per_m2": "The energy to part the interface into two relaxed slabs, with the film still strained.", "shortest_distance_across_A": "The shortest distance between an atom of the substrate and one of the film.", "interface_dipole_eV": "How far joining raises the film's levels against the substrate's, from where a common vacuum level puts them."}, "search": ["the learned potential PET-MAD, with D3's dispersion, relaxed 32 placings, and has a work of separation of 0.78 J/m² for this one", "SrS₂ ends, before relaxing and in one cell of its face, in S₂, Sr₂ at 0.7 Å, S₂ at 1.5 Å", "TaSb₂ ends, before relaxing and in one cell of its face, in Sb, Sb at 0.7 Å, Ta at 1.3 Å, Ta at 1.9 Å"], "other_endings": [], "bonding": "shortest distance across 2.54 Å (Sb–S, the film's atom first); contacts within 1.17 times their covalent radii and 0.7 Å of both atoms' shortest: Sb–S 2.9 per nm² at 2.54–2.70 Å, Ta–S 1.4 per nm² at 2.54 Å, Sb–Sr 4.3 per nm² at 3.42–3.67 Å", "structure": {"cell_A": [[0.0, 7.635, 0.0], [-18.309, 0.0, 0.0], [0.0, 0.0, 43.2]], "symbols": "S S Sr Sr S S S S Sr Sr S S S S Sr Sr S S S S Sr Sr S S S S Sr Sr S S S S Sr Sr S S S S Sr Sr S S S S Sr Sr S S S S Sr Sr S S S S Sr Sr S S S S Sr Sr S S S S Sr Sr S S S S Sr Sr S S S S Sr Sr S S S S Sr Sr S S S S Sr Sr S S S S Sr Sr S S S S Sr Sr S S Sb Sb Ta Ta Sb Sb Sb Sb Ta Ta Sb Sb Sb Sb Ta Ta Sb Sb Sb Sb Ta Ta Sb Sb Sb Sb Ta Ta Sb Sb Sb Sb Ta Ta Sb Sb Sb Sb Ta Ta Sb Sb Sb Sb Ta Ta Sb Sb Sb Sb Ta Ta Sb Sb Sb Sb Ta Ta Sb Sb Sb Sb Ta Ta Sb Sb Sb Sb Ta Ta Sb Sb", "substrate_atoms": 108, "positions_from_the_learned_potential_A": [[-11.31, 0.0, 6.75], [-6.99, 3.82, 6.75], [-9.15, 5.73, 7.64], [-9.15, 1.91, 7.64], [-6.76, 0.0, 8.18], [-11.54, 3.82, 8.18], [-8.45, 3.82, 9.86], [-9.85, 0.0, 9.86], [-12.2, 1.91, 10.56], [-12.21, 5.73, 10.56], [-9.93, 3.82, 11.37], [-8.37, 0.0, 11.37], [-11.46, 0.0, 12.9], [-6.85, 3.82, 12.9], [-9.15, 5.73, 13.64], [-9.15, 1.91, 13.64], [-6.85, 7.64, 14.38], [-11.46, 3.82, 14.38], [-8.41, 3.82, 15.95], [-9.9, 0.0, 15.95], [-12.21, 1.91, 16.69], [-12.21, 5.73, 16.69], [-9.9, 3.82, 17.44], [-8.41, 7.64, 17.44], [-11.45, 7.63, 18.99], [-6.85, 3.82, 18.98], [-9.17, 5.72, 19.72], [-9.18, 1.91, 19.72], [-6.9, 0.0, 20.42], [-11.45, 3.82, 20.57], [-8.2, 3.81, 22.0], [-9.94, 7.63, 22.08], [-12.32, 1.91, 22.87], [-12.33, 5.73, 22.87], [-9.79, 3.82, 23.37], [-8.29, 7.63, 23.37], [-5.21, 0.0, 6.75], [-0.89, 3.82, 6.75], [-3.05, 5.73, 7.64], [-3.05, 1.91, 7.64], [-0.66, 0.0, 8.18], [-5.44, 3.82, 8.18], [-2.35, 3.82, 9.86], [-3.75, 0.0, 9.86], [-6.1, 1.91, 10.56], [-6.1, 5.73, 10.56], [-3.83, 3.82, 11.37], [-2.27, 0.0, 11.37], [-5.36, 0.0, 12.9], [-0.74, 3.82, 12.9], [-3.05, 5.73, 13.64], [-3.05, 1.91, 13.64], [-0.74, 7.64, 14.38], [-5.36, 3.82, 14.38], [-2.31, 3.82, 15.95], [-3.79, 0.0, 15.95], [-6.1, 1.91, 16.69], [-6.1, 5.73, 16.69], [-3.79, 3.82, 17.44], [-2.31, 7.64, 17.44], [-5.41, 7.63, 18.93], [-0.8, 3.82, 19.0], [-3.05, 5.78, 19.77], [-3.06, 1.85, 19.77], [-0.77, 0.0, 20.5], [-5.32, 3.82, 20.43], [-2.34, 3.82, 22.24], [-3.71, 7.63, 22.05], [-5.87, 1.81, 22.61], [-5.87, 5.81, 22.61], [-3.88, 3.82, 23.66], [-1.4, 0.0, 24.76], [-17.42, 0.0, 6.75], [-13.09, 3.82, 6.75], [-15.25, 5.73, 7.64], [-15.26, 1.91, 7.64], [-12.87, 0.0, 8.18], [-17.64, 3.82, 8.18], [-14.55, 3.82, 9.86], [-15.96, 0.0, 9.86], [-18.31, 1.91, 10.56], [-18.31, 5.73, 10.56], [-16.03, 3.82, 11.37], [-14.48, 0.0, 11.37], [-17.57, 0.0, 12.9], [-12.95, 3.82, 12.9], [-15.26, 5.73, 13.64], [-15.26, 1.91, 13.64], [-12.95, 7.64, 14.38], [-17.57, 3.82, 14.38], [-14.51, 3.82, 15.95], [-16.0, 0.0, 15.95], [0.0, 1.91, 16.69], [0.0, 5.73, 16.69], [-16.0, 3.82, 17.44], [-14.51, 7.64, 17.44], [-17.55, 7.63, 19.02], [-12.89, 3.82, 19.02], [-15.23, 5.72, 19.75], [-15.23, 1.91, 19.75], [-12.9, 0.0, 20.53], [-17.61, 3.82, 20.5], [-14.47, 3.82, 22.02], [-15.97, 0.0, 22.03], [-18.23, 1.9, 22.73], [-18.23, 5.73, 22.73], [-16.04, 3.82, 23.45], [-14.5, 0.01, 23.58], [-16.18, 0.02, 36.45], [-12.55, 0.02, 35.96], [-14.39, 5.75, 35.03], [-17.26, 1.92, 34.52], [-10.28, 0.01, 34.21], [-15.58, 0.02, 33.18], [-12.91, 1.93, 32.6], [-0.01, 1.92, 31.9], [-11.17, 0.0, 31.3], [-14.12, 0.01, 30.63], [-16.16, 1.94, 30.1], [-12.36, 5.71, 29.37], [-9.82, 0.01, 28.81], [-15.0, 0.0, 27.8], [-17.21, 5.61, 27.48], [-10.9, 2.16, 26.93], [-12.59, 0.0, 26.15], [-17.23, 0.01, 25.54], [-7.02, 0.02, 36.45], [-3.39, 0.02, 35.96], [-5.23, 5.75, 35.03], [-8.11, 1.92, 34.52], [-1.13, 0.01, 34.21], [-6.42, 0.02, 33.18], [-3.76, 1.93, 32.6], [-9.16, 1.92, 31.9], [-2.02, 0.0, 31.3], [-4.96, 0.01, 30.67], [-7.0, 1.93, 30.12], [-3.19, 5.77, 29.34], [-0.49, 0.01, 28.83], [-5.9, 0.01, 27.92], [-8.08, 5.87, 27.51], [-1.67, 1.54, 26.78], [-3.97, 0.0, 25.93], [-9.34, 0.01, 25.66], [-16.18, 3.84, 36.45], [-12.55, 3.84, 35.96], [-14.39, 1.93, 35.03], [-17.26, 5.74, 34.52], [-10.28, 3.83, 34.21], [-15.58, 3.84, 33.18], [-12.91, 5.74, 32.6], [-0.01, 5.73, 31.9], [-11.17, 3.82, 31.3], [-14.12, 3.83, 30.64], [-16.16, 5.72, 30.1], [-12.37, 1.94, 29.37], [-9.67, 3.83, 28.86], [-14.99, 3.83, 27.79], [-17.21, 2.04, 27.48], [-10.9, 5.49, 26.93], [-12.82, 3.82, 25.81], [-0.07, 3.82, 25.51], [-7.02, 3.84, 36.45], [-3.39, 3.84, 35.96], [-5.23, 1.93, 35.03], [-8.11, 5.74, 34.52], [-1.13, 3.83, 34.21], [-6.42, 3.84, 33.18], [-3.76, 5.74, 32.6], [-9.16, 5.73, 31.9], [-2.02, 3.82, 31.3], [-4.95, 3.83, 30.6], [-7.0, 5.73, 30.12], [-3.19, 1.88, 29.34], [-0.74, 3.82, 28.7], [-5.96, 3.83, 27.76], [-8.08, 1.79, 27.51], [-1.67, 6.1, 26.77], [-3.23, 3.82, 26.21], [-8.84, 3.83, 25.67]], "relaxed_positions_A": [[-11.31, 0.0, 6.75], [-6.99, 3.82, 6.75], [-9.15, 5.73, 7.64], [-9.15, 1.91, 7.64], [-6.76, 0.0, 8.18], [-11.54, 3.82, 8.18], [-8.45, 3.82, 9.86], [-9.85, 0.0, 9.86], [-12.2, 1.91, 10.56], [-12.21, 5.73, 10.56], [-9.93, 3.82, 11.37], [-8.37, 0.0, 11.37], [-11.46, 0.0, 12.9], [-6.85, 3.82, 12.9], [-9.15, 5.73, 13.64], [-9.15, 1.91, 13.64], [-6.85, 7.64, 14.38], [-11.46, 3.82, 14.38], [-8.41, 3.82, 15.95], [-9.9, 0.0, 15.95], [-12.21, 1.91, 16.69], [-12.21, 5.73, 16.69], [-9.9, 3.82, 17.44], [-8.41, 7.64, 17.44], [-11.45, 7.64, 18.99], [-6.83, 3.82, 18.99], [-9.17, 5.72, 19.73], [-9.17, 1.91, 19.73], [-6.88, 0.0, 20.44], [-11.46, 3.82, 20.54], [-8.18, 3.82, 22.02], [-9.98, 7.64, 22.08], [-12.35, 1.92, 22.86], [-12.35, 5.72, 22.86], [-9.83, 3.82, 23.29], [-8.3, 7.64, 23.33], [-5.21, 0.0, 6.75], [-0.89, 3.82, 6.75], [-3.05, 5.73, 7.64], [-3.05, 1.91, 7.64], [-0.66, 0.0, 8.18], [-5.44, 3.82, 8.18], [-2.35, 3.82, 9.86], [-3.75, 0.0, 9.86], [-6.1, 1.91, 10.56], [-6.1, 5.73, 10.56], [-3.83, 3.82, 11.37], [-2.27, 0.0, 11.37], [-5.36, 0.0, 12.9], [-0.74, 3.82, 12.9], [-3.05, 5.73, 13.64], [-3.05, 1.91, 13.64], [-0.74, 7.64, 14.38], [-5.36, 3.82, 14.38], [-2.31, 3.82, 15.95], [-3.79, 0.0, 15.95], [-6.1, 1.91, 16.69], [-6.1, 5.73, 16.69], [-3.79, 3.82, 17.44], [-2.31, 7.64, 17.44], [-5.41, 7.64, 18.93], [-0.8, 3.82, 18.99], [-3.06, 5.78, 19.77], [-3.06, 1.86, 19.77], [-0.78, 0.0, 20.48], [-5.33, 3.82, 20.47], [-2.35, 3.82, 22.23], [-3.69, 7.64, 22.03], [-5.85, 1.82, 22.66], [-5.85, 5.82, 22.66], [-3.88, 3.82, 23.68], [-1.27, 0.0, 24.74], [-17.42, 0.0, 6.75], [-13.09, 3.82, 6.75], [-15.25, 5.73, 7.64], [-15.26, 1.91, 7.64], [-12.87, 0.0, 8.18], [-17.64, 3.82, 8.18], [-14.55, 3.82, 9.86], [-15.96, 0.0, 9.86], [-18.31, 1.91, 10.56], [-18.31, 5.73, 10.56], [-16.03, 3.82, 11.37], [-14.48, 0.0, 11.37], [-17.57, 0.0, 12.9], [-12.95, 3.82, 12.9], [-15.26, 5.73, 13.64], [-15.26, 1.91, 13.64], [-12.95, 7.64, 14.38], [-17.57, 3.82, 14.38], [-14.51, 3.82, 15.95], [-16.0, 0.0, 15.95], [0.0, 1.91, 16.69], [0.0, 5.73, 16.69], [-16.0, 3.82, 17.44], [-14.51, 7.64, 17.44], [-17.56, 7.64, 19.0], [-12.9, 3.82, 19.0], [-15.24, 5.73, 19.75], [-15.24, 1.91, 19.75], [-12.91, 0.0, 20.53], [-17.61, 3.82, 20.48], [-14.49, 3.82, 22.01], [-16.0, 0.0, 22.01], [-18.23, 1.91, 22.7], [-18.24, 5.73, 22.7], [-16.06, 3.82, 23.46], [-14.5, 0.0, 23.57], [-16.12, 0.01, 36.5], [-12.49, 0.02, 36.01], [-14.33, 5.74, 35.08], [-17.21, 1.92, 34.57], [-10.23, 0.01, 34.26], [-15.53, 0.02, 33.23], [-12.86, 1.92, 32.65], [0.04, 1.91, 31.95], [-11.12, -0.0, 31.35], [-14.06, 0.01, 30.68], [-16.1, 1.94, 30.14], [-12.27, 5.73, 29.43], [-9.63, 0.0, 28.86], [-14.89, 0.0, 27.77], [-17.09, 5.59, 27.48], [-10.78, 1.95, 26.98], [-12.58, 0.0, 25.98], [-17.08, 0.0, 25.56], [-6.97, 0.01, 36.5], [-3.34, 0.02, 36.01], [-5.18, 5.74, 35.08], [-8.06, 1.92, 34.57], [-1.08, 0.01, 34.26], [-6.37, 0.02, 33.23], [-3.71, 1.92, 32.65], [-9.11, 1.91, 31.95], [-1.96, -0.0, 31.35], [-4.89, 0.01, 30.74], [-6.92, 1.93, 30.17], [-3.09, 5.78, 29.39], [-0.38, 0.0, 28.88], [-5.78, 0.0, 27.97], [-7.91, 5.75, 27.55], [-1.53, 1.5, 26.78], [-3.89, 0.0, 25.93], [-9.06, 0.0, 25.76], [-16.12, 3.83, 36.5], [-12.49, 3.83, 36.01], [-14.33, 1.92, 35.08], [-17.21, 5.74, 34.57], [-10.23, 3.82, 34.26], [-15.53, 3.83, 33.23], [-12.86, 5.74, 32.65], [0.04, 5.73, 31.95], [-11.12, 3.82, 31.35], [-14.04, 3.82, 30.7], [-16.1, 5.71, 30.14], [-12.27, 1.91, 29.43], [-9.61, 3.82, 28.86], [-14.85, 3.82, 27.82], [-17.09, 2.05, 27.48], [-10.78, 5.69, 26.98], [-12.6, 3.82, 25.9], [0.05, 3.82, 25.54], [-6.97, 3.83, 36.5], [-3.34, 3.83, 36.01], [-5.18, 1.92, 35.08], [-8.06, 5.74, 34.57], [-1.08, 3.82, 34.26], [-6.37, 3.83, 33.23], [-3.71, 5.74, 32.65], [-9.11, 5.73, 31.95], [-1.96, 3.82, 31.35], [-4.87, 3.82, 30.65], [-6.92, 5.72, 30.17], [-3.09, 1.86, 29.39], [-0.65, 3.82, 28.71], [-5.74, 3.82, 27.68], [-7.91, 1.89, 27.55], [-1.53, 6.14, 26.78], [-3.01, 3.82, 26.24], [-9.0, 3.82, 25.7]], "largest_force_eV_per_A": 0.028}, "notes_on_the_results": {"warnings": ["TaSb₂ has few states at its Fermi level, which its faces, strain or doping can therefore move, and it's calculated without spin–orbit coupling.", "The joined cell has rearranged, moving an atom of S in SrS₂ by 1.6 Å, and another search could end elsewhere.", "The crystals have begun to react or mix, and the values include that. These atoms have lost at least half of their shortest bonds to their own crystal, and are bonded to the other: 1 S of SrS₂ (from S to Ta)."]}, "run_times": ["structure search with the learned potential PET-MAD and D3 (180 atoms): 409 s on 16 vCPUs (AMD EPYC).", "r²SCAN+rVV10 potentials and edges of a bulk crystal in our DFT code (6 atoms): 5 s on 16 vCPUs (AMD EPYC).", "HSE06 band edges of a bulk crystal in our DFT code (6 atoms): 10 s on 16 vCPUs (AMD EPYC).", "r²SCAN+rVV10 relaxation of a slab in our DFT code, 3 runs (72 to 180 atoms): 97 to 1,507 s each on 16 vCPUs (AMD EPYC, Intel Xeon).", "r²SCAN+rVV10 single point of a slab in our DFT code (180 atoms): 504 s on 60 vCPUs (Intel Xeon).", "r²SCAN+rVV10 single point of a slab in our DFT code, 2 runs (72 to 108 atoms): 114 to 232 s each on 16 vCPUs (AMD EPYC)."]}